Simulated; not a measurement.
{"material": "R3m InSe(0001) on P-3m1 MgBr₂(0001)", "family": "junctions of semiconductors and insulators", "design": {"substrate": "MgBr2", "film": "InSe R3m", "fit": 1}, "method": "One abrupt interface between two stoichiometric slabs in vacuum, at 0 K, with the film strained to the substrate. Indices are on the axes of each space group's standard setting. Each crystal was relaxed beforehand in r²SCAN+rVV10 in VASP. The learned potential PET-MAD ranked its faces and endings, and with D3 chose the arrangement, and but for magnetic metals and some other magnets set the film's thinning and inner displacements and each slab's far face, which DFT holds as they are. r²SCAN+rVV10 in our DFT code (PAW, 480 eV, dipole correction) relaxed up to 6 Å on each side of the interface, and the same atoms of each slab alone, for up to three pairs of endings. The values are those of the pair with the highest work of separation less the cost of its two cuts, which is the potential's less what the bare slabs gain in DFT. Band edges are those of the unstrained bulk crystals in HSE06, plus any spin–orbit shift from r²SCAN in VASP, lined up by the atoms' potentials in each slab's middle, and followed to the interface along any field there.", "check_against_measurements": {"summary": "The valence offsets were compared with published measurements on 103 pairs, whatever face was measured, and the conduction offsets on 40, many of them derived from measured gaps. They were 0.91 and 0.93 eV off (root mean square). Half of the valence offsets were within 0.38 eV, but 19 missed by over 1 eV, and the worst by 3.9 eV. Sorted afterwards, those with a face that is said to be made neutral by a partly filled plane, or with a warning of a field, did no better than predicting no change, and those with a gap of over 6 eV were about 1.2 eV off. The work and the dipole are unchecked. About a fifth of the library was added after this comparison: most of its magnets, ordered alloys and semimetals, every crystal of over 24 atoms, and those with Pr, Nd or a noble gas.", "properties": {"valence offset": {"bar": "missed, with a mean error in a change of 0.92 eV, against a bar of 0.35 and 1.76 for predicting no change", "least_change_taken_as_resolved": "0.95 eV"}, "conduction offset": {"bar": "missed, with a mean error in a change of 0.70 eV, against a bar of 0.35 and 1.42 for predicting no change", "least_change_taken_as_resolved": "0.95 eV"}}}, "known_limit": "Our DFT code often warns that a k-mesh, which is shifted off Γ, lacks the crystal's symmetry. For 107 bulk crystals with that warning, the HSE06 gaps were within 0.1 eV of VASP's. Its effect on the slabs is untested.", "warnings": ["Nothing tests how far the two crystals would react in time, or whether this interface could be grown. Other faces, endings or oxygen contents can give very different values."], "caution": "Some of these results are doubtful; see the notes after them.", "substrate": {"formula": "MgBr2", "space_group": "P-3m1", "lattice_lengths_A": [3.824, 3.824, 6.25], "face": "(0001)", "cells_in_the_ending": 1, "outer_planes_before_relaxing": "Br, Mg at 1.5 Å, Br at 3.0 Å", "on_the_relaxed_bare_face": "each element's outermost atom lies at a depth of 0.0 Å for Br and 1.5 Å for Mg", "hse06_gap_eV": 5.46, "r2scan_rvv10_gap_without_spin_orbit_coupling_eV": 5.14, "spin_orbit_coupling_included": true, "bare_ionisation_energy_eV": 7.85, "bare_electron_affinity_eV": 2.39}, "film": {"formula": "InSe", "space_group": "R3m", "lattice_lengths_A": [4.022, 4.022, 25.297], "face": "(0001)", "cells_in_the_ending": 1, "outer_planes_before_relaxing": "Se, In at 1.3 Å", "on_the_relaxed_bare_face": "each element's outermost atom lies at a depth of 0.0 Å for Se and 1.4 Å for In", "note": "The lattice lengths are the unstrained crystal's, and the bare levels the strained film's.", "hse06_gap_eV": 1.12, "r2scan_rvv10_gap_without_spin_orbit_coupling_eV": 0.8, "spin_orbit_coupling_included": true, "bare_ionisation_energy_eV": 5.59, "bare_electron_affinity_eV": 4.46}, "fit": "1 cell of InSe(0001) on 1 of MgBr₂(0001), with [11-20] along [11-20], in 12.7 Å² and 21 atoms; the film is strained by −4.9% and −4.9% in the plane and +3.2% along its normal", "values": {"valence_offset_eV": 2.36, "conduction_offset_eV": -1.98, "work_of_separation_J_per_m2": 0.22, "shortest_distance_across_A": 3.89, "interface_dipole_eV": 0.09, "alignment": "straddling (type I), with the lower conduction edge in InSe and the higher valence edge in InSe"}, "standard_errors": {}, "definitions": {"valence_offset_eV": "The film's valence edge less the substrate's.", "conduction_offset_eV": "The film's conduction edge less the substrate's.", "work_of_separation_J_per_m2": "The energy to part the interface into two relaxed slabs, with the film still strained.", "shortest_distance_across_A": "The shortest distance between an atom of the substrate and one of the film.", "interface_dipole_eV": "How far joining raises the film's levels against the substrate's, from where a common vacuum level puts them."}, "search": ["the learned potential PET-MAD, with D3's dispersion, relaxed 32 placings, and has a work of separation of 0.25 J/m² for this one", "MgBr₂ ends, before relaxing and in one cell of its face, in Br, Mg at 1.5 Å, Br at 3.0 Å", "InSe ends, before relaxing and in one cell of its face, in Se, In at 1.3 Å"], "other_endings": [], "bonding": "shortest distance across 3.89 Å (Se–Br, the film's atom first); contacts within 1.17 times their covalent radii and 0.7 Å of both atoms' shortest: none", "structure": {"cell_A": [[3.824, 0.0, 0.0], [-1.912, 3.311, 0.0], [0.0, 0.0, 56.0]], "symbols": "Br Mg Br Br Mg Br Br Mg Br Se In In Se Se In In Se Se In In Se", "substrate_atoms": 9, "positions_from_the_learned_potential_A": [[1.91, 1.1, 7.14], [0.0, 0.0, 8.65], [0.0, 2.21, 10.14], [1.91, 1.1, 13.4], [0.0, 0.0, 14.9], [-0.0, 2.21, 16.4], [1.92, 3.06, 19.7], [0.01, 1.96, 21.19], [1.92, 0.85, 22.7], [1.94, 0.69, 48.86], [1.94, 2.9, 47.48], [1.94, 2.9, 44.71], [1.94, 0.69, 43.33], [1.93, 2.9, 40.16], [0.02, 1.79, 38.78], [0.02, 1.79, 36.01], [1.94, 2.9, 34.63], [0.02, 1.79, 31.45], [1.94, 0.69, 30.08], [1.94, 0.72, 27.31], [0.02, 1.83, 25.94]], "relaxed_positions_A": [[1.91, 1.1, 7.14], [0.0, 0.0, 8.65], [0.0, 2.21, 10.14], [1.91, 1.1, 13.4], [0.0, 0.0, 14.9], [0.0, 2.21, 16.4], [1.92, 3.07, 19.69], [0.01, 1.96, 21.19], [1.92, 0.85, 22.69], [1.94, 0.71, 48.87], [1.94, 2.92, 47.49], [1.94, 2.92, 44.72], [1.94, 0.71, 43.34], [1.93, 2.92, 40.17], [0.02, 1.81, 38.79], [0.02, 1.81, 36.02], [1.94, 2.92, 34.64], [0.02, 1.81, 31.47], [1.93, 0.71, 30.09], [1.93, 0.73, 27.32], [0.02, 1.83, 25.94]], "largest_force_eV_per_A": 0.018}, "notes_on_the_results": {"warnings": ["The joined cell has rearranged, moving an atom of Br in MgBr₂ by 2.0 Å, and another search could end elsewhere.", "Alone, the slab of MgBr₂ has rearranged, moving an atom of Br by 2.2 Å, much as in the joined cell. Its bare levels are that slab's, and the work is measured against it."]}, "run_times": ["structure search with the learned potential PET-MAD and D3 (21 atoms): 65 s on 16 vCPUs (AMD EPYC).", "r²SCAN+rVV10 potentials and edges of a bulk crystal in our DFT code, 2 runs (3 to 4 atoms): 4 to 8 s each on 16 vCPUs (AMD EPYC, Intel Xeon).", "HSE06 band edges of a bulk crystal in our DFT code, 2 runs (3 to 4 atoms): 5 to 13 s each on 16 vCPUs (AMD EPYC).", "r²SCAN+rVV10 relaxation of a slab in our DFT code, 3 runs (9 to 21 atoms): 13 to 31 s each on 16 vCPUs (AMD EPYC).", "r²SCAN+rVV10 single point of a slab in our DFT code, 3 runs (9 to 21 atoms): 9 to 61 s each on 16 vCPUs (AMD EPYC, Intel Xeon)."]}